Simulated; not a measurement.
{"formula": "CsLu(BH4)4", "space_group": "I4_1/a", "property": "Bader charges", "method": {"name": "r²SCAN, with Bader's analysis of the density", "program": "our DFT code", "known_error": "In our tests on over 100 crystals, our DFT code's and VASP's mean charges of an element differed by 0.01 e in the median, and by about 0.3 e at most, in perchlorates, where our DFT code's match a calculation with all the electrons."}, "notes": ["A Bader charge is not an oxidation state: in a salt it's usually smaller, and in an alloy it also counts how the atoms share the space.", "Our own script averages the atoms' charges, and gives any maximum of the density on a bond between two like atoms of a non-metal or metalloid to those atoms.", "The remaining notes are on the crystal's structure and ground state.", "The gap in r²SCAN is typically 20 to 30% too narrow, by our tests."], "structure": {"origin_choice": 2, "cell": {"a": 7.432, "c": 18.896}, "sites": [["Cs", "4a", 0, 0.25, 0.125], ["Lu", "4b", 0, 0.25, 0.625], ["B", "16f", 0.107, 0.0008, 0.6949], ["H", "16f", 0.0517, 0.4648, 0.7077], ["H", "16f", 0.11, 0.4436, 0.545], ["H", "16f", 0.1156, 0.4681, 0.3691], ["H", "16f", 0.1285, 0.0867, 0.9796]], "relaxed_in": "r²SCAN", "starting_structure": "a guess, made by putting other elements into another crystal's structure, and relaxing or resizing it with learned potentials"}, "values": {"mean_charges_e": {"Cs": 0.91, "Lu": 2.05, "B": 1.76, "H": -0.63}, "mean_basin_volumes_Å3": {"Cs": 41.1, "Lu": 12.8, "B": 4.0, "H": 10.9}}, "ground_state": {"method": "r²SCAN", "program": "our DFT code", "energy_above_hull_meV_per_atom": 0, "magnetic_order": "none"}, "notes_on_the_results": {"notes": ["The basins leave out 6% of the cell, where the density is under 0.001 electrons per bohr³."]}, "run_times": {"this_property": ["Our DFT code, r²SCAN single point with Bader charges (44 atoms, 75 k-points): 9 s on 16 vCPUs (AMD EPYC)."]}}